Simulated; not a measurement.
{"formula": "NaBa2ReN4", "space_group": "P2_1/m", "property": "elastic stiffness", "method": {"name": "r²SCAN, from the stresses under strains of about 1% with the atoms relaxed, at 0 K", "program": "dft", "known_error": "In our tests of r²SCAN on semiconductors and insulators without moments, the bulk modulus was typically 6% from the measured one (167 crystals), and the shear modulus 4%, mostly too high (57)."}, "notes": ["The constants are the independent ones, in Voigt's notation, with x along a and y in the plane of a and b.", "The first three moduli are a polycrystal's, as Hill's means of Reuss's and Voigt's bounds, and they give the sound speeds and the Debye temperature. The hydrostatic bulk modulus is a single crystal's, in the limit of zero pressure. The minimum conductivity is Cahill's estimate of what vibrations alone would carry in the same solid fully disordered, at high temperature, and isn't the crystal's.", "An elastically stable crystal can still have unstable vibrations.", "The values leave out spin–orbit coupling.", "The remaining notes are on the crystal's structure and ground state.", "The gap in r²SCAN is typically 20 to 30% too narrow, by our tests."], "caution": "Some of these results are doubtful; see the notes after them.", "values": {"bulk_modulus_GPa": 58.6, "shear_modulus_GPa": 24.7, "young_modulus_GPa": 64.9, "poisson_ratio": 0.32, "elastically_stable": true, "elastic_constants_GPa": {"C11": 130, "C12": 37.2, "C13": 52.8, "C22": 119, "C23": 39.6, "C33": 70.6, "C44": 35.4, "C55": 30.5, "C66": 13.5, "C15": -4.3, "C25": -4.7, "C35": -20.1, "C46": -4.4}, "density_g_per_cm3": 6.13, "hydrostatic_bulk_modulus_GPa": 52.7, "bulk_modulus_bounds_GPa": [52.7, 64.4], "shear_modulus_bounds_GPa": [20.7, 28.6], "universal_anisotropy_index": 2.1, "bulk_over_shear_modulus": 2.37, "young_moduli_along_x_y_z_GPa": [86.1, 95.2, 33.5], "linear_compressibilities_along_x_y_z_per_TPa": [1.29, 3.75, 13.9], "longitudinal_sound_speed_km_per_s": 3.86, "transverse_sound_speed_km_per_s": 2.01, "mean_sound_speed_km_per_s": 2.25, "debye_temperature_K": 254, "minimum_lattice_thermal_conductivity_W_per_m_K": 0.63}, "structure": {"cell": {"a": 6.477, "b": 6.118, "c": 7.565, "beta": 102.63}, "sites": [["Na", "2e", 0.2226, 0.25, 0.2982], ["Ba", "2e", 0.7514, 0.25, 0.4611], ["Ba", "2e", 0.7568, 0.25, 0.9625], ["Re", "2e", 0.2188, 0.25, 0.7865], ["N", "2e", 0.3554, 0.25, 0.0222], ["N", "2e", 0.4098, 0.25, 0.6399], ["N", "4f", 0.0464, 0.0131, 0.7404]], "relaxed_in": "r²SCAN", "starting_structure": "a guess, made by putting other elements into another crystal's structure, and relaxing or resizing it with learned potentials"}, "ground_state": {"method": "r²SCAN", "program": "dft", "energy_above_hull_meV_per_atom": 0, "magnetic_order": "none"}, "notes_on_the_results": {"notes": ["The crystal is so anisotropic that its polycrystal's shear modulus, and what follows from that, is only a rough guide."]}, "run_times": {"this_property": ["r²SCAN relaxation in a fixed cell for the elastic constants, 9 runs (16 atoms, 60 k-points): from 11 s (3 steps) to 31 s (6 steps) on 16 vCPUs (Intel Xeon), summing to 3.0 min."]}}